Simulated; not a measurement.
{"formula": "Hf2Nb2Au", "space_group": "I4/mmm", "property": "plasma frequency and Fermi velocity", "method": {"name": "r²SCAN", "program": "The DFT code and BoltzTraP2 26.3.1", "known_error": "In our tests on 28 metals, its plasma frequencies missed the measured ones by 13% in the median and were mostly too high, most of all in the magnets Fe and FeSn, at 1.7 and 2.6 times the measured."}, "notes": ["BoltzTraP2 interpolated the bands from 525 irreducible k-points. The sums over the Fermi surface are at 300 K, without spin–orbit coupling. The plasma frequency is Drude's, unscreened. All electrons are taken to have one mean free path λ, which isn't calculated. Correlations that make electrons heavier are left out."], "structure": {"cell": {"a": 3.387, "c": 16.691}, "sites": [["Hf", "4e", 0, 0, 0.3977], ["Nb", "4e", 0, 0, 0.2047], ["Au", "2a", 0, 0, 0]], "relaxed_in": "r²SCAN", "starting_structure": "a guess, made by putting other elements into another crystal's structure, and relaxing or resizing it with learned potentials"}, "values": {"plasma_frequency_eV": 4.63, "rms_fermi_velocity_1e5_m_per_s": 4.54, "resistivity_times_mean_free_path_1e-16_ohm_m2": 10.7, "lowest_plasma_frequency_eV": 3.73, "highest_plasma_frequency_eV": 5.02, "resistivity_times_mean_free_path_along_best_axis_1e-16_ohm_m2": 8.99, "resistivity_times_mean_free_path_along_worst_axis_1e-16_ohm_m2": 17.4}, "ground_state": {"method": "r²SCAN", "program": "dft", "energy_above_hull_meV_per_atom": 3, "magnetic_order": "none"}, "notes_on_the_results": {"notes": ["The plasma frequency is 5.02 eV in the ab plane and 3.73 along c, with a root mean square of 4.63. On their own k-mesh, these sums have 0.76 states per eV and atom at the Fermi level.", "The resistivity times λ is 8.99 × 10⁻¹⁶ Ω m² in the ab plane and 17.4 along c, with a harmonic mean of 10.7."]}, "run_times": {"this_property": ["r²SCAN single point with band energies, 4 runs (5 atoms, 512 k-points): from 11 s (bands at 87 k-points) to 23 s (bands at 320 k-points) on 4 vCPUs (AMD EPYC), summing to 72 s.", "r²SCAN single point with band energies (5 atoms, 512 k-points, bands at 525 k-points): 11 s on 16 vCPUs (AMD EPYC).", "BoltzTraP2, band interpolation and Boltzmann transport, 3 runs (5 atoms, 6 bands): from 5 s (87 irreducible k-points) to 6 s (525 irreducible k-points) on 4 vCPUs (AMD EPYC), summing to 17 s.", "Together these used 8.9 vCPU-minutes."]}}